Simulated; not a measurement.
{"series": "Core-level shifts of the host's atoms around a guest on a site of Hf next to Si on a site of Hf in Hf₀.₅Zr₀.₅O₂ in hafnia's polar orthorhombic form, with Hf and Zr in alternate (001) planes", "what_changes": "the guest and the charge, and with them at times the shape or the kind of site", "about": "These values are gathered from the members' own records, and the series may have further members that aren't given here. A pair of members is compared in the methods that have both. The methods disagree on it if two put it in opposite orders, each by more than any stated margin, and it's otherwise too close to tell if one is within that margin. Signs are counted likewise. A percentage is null where the mean size is within the margin. Agreement between methods doesn't show that they're right.", "quantities": [{"quantity": "the O 1s shift of any O that is bonded to H, or else of the defect's own O, or else of the one whose bonds it changes most, or if our count of bonds finds none, of the one within 5.5 Å that has the largest initial-state shift, against its own site in the perfect crystal (or, if it's on none, the mean of the sites), in eV", "methods_and_checks": ["Each is a ΔSCF shift in VASP, with a whole core hole, on r²SCAN's structure in a cell of 144 sites, and is positive for a higher binding energy. A small v is a vacancy. This method missed its lab check: r²SCAN's shifts of hosts' atoms were a mean 56% off those measured for the same bonds at surfaces, at interfaces and in films, mostly too large at charged defects and too small at neutral ones, and its shifts of guests were 89% off. That of Si–H in silicon had the wrong sign, and no metal's line was checked."], "members": [{"member": "Al_Hf–Si_Hf(-1)", "note": "The O is on or near a site of its own, 1.7 Å from the nearest part of the defect, and has 1 Si at 1.66 Å, 1 Al at 1.88 Å and 1 Zr at 2.28 Å. Another O's initial-state shift in r²SCAN is the other way, -0.73 eV against this one's +0.25.", "r²SCAN": 0.88, "HSE06": 0.86, "PBEsol": 0.82}, {"member": "Ga_Hf–Si_Hf(-1)", "note": "The O is on or near a site of its own, 1.7 Å from the nearest part of the defect, and has 1 Si at 1.66 Å, 1 Ga at 1.93 Å and 1 Zr at 2.23 Å. Another O's initial-state shift in r²SCAN is the other way, -0.73 eV against this one's +0.47.", "r²SCAN": 0.92, "HSE06": 0.92, "PBEsol": 0.86}, {"member": "Mg_Hf–Si_Hf(-2)", "note": "The O is on or near a site of its own, 1.7 Å from the nearest part of the defect, and has 1 Si at 1.69 Å, 2 Zr at 2.15 to 2.33 Å and 1 Mg at 2.19 Å. Another O's initial-state shift in r²SCAN is the other way, -0.92 eV against this one's +0.50.", "r²SCAN": 1.06, "HSE06": 1.08, "PBEsol": 0.97}, {"member": "Sc_Hf–Si_Hf(-1)", "note": "The O is on or near a site of its own, 2.1 Å from the nearest part of the defect, and has 2 Zr at 2.05 to 2.15 Å, 1 Sc at 2.06 Å and 1 Si at 2.66 Å.", "r²SCAN": -0.93, "HSE06": -0.98, "PBEsol": -0.88}, {"member": "Si_Hf–Si_Hf(0)", "note": "The O is on or near a site of its own, 1.7 Å from the nearest part of the defect, and has 1 Si at 1.71 Å and 2 Zr at 2.07 to 2.23 Å. Another O's initial-state shift in r²SCAN is the other way, +0.33 eV against this one's -0.59.", "r²SCAN": -0.36, "HSE06": -0.42, "PBEsol": -0.34}], "agreement": {"margin": 0.1, "all methods": {"on_each_member's_sign": {"agree": 5, "disagree": 0}, "on_each_pair's_order": {"agree": 9, "disagree": 0, "too_close_to_tell": 1}}, "HSE06 against r²SCAN": {"on_each_member's_sign": {"agree": 5, "disagree": 0}, "on_each_pair's_order": {"agree": 9, "disagree": 0, "too_close_to_tell": 1}, "mean_difference": -0.022, "mean_absolute_difference_as_percent_of_the_mean_size": 3.6, "mean_absolute_difference_in_changes_between_members_as_percent_of_their_mean_size": 4.0}, "PBEsol against r²SCAN": {"on_each_member's_sign": {"agree": 5, "disagree": 0}, "on_each_pair's_order": {"agree": 9, "disagree": 0, "too_close_to_tell": 1}, "mean_difference": -0.028, "mean_absolute_difference_as_percent_of_the_mean_size": 6.7, "mean_absolute_difference_in_changes_between_members_as_percent_of_their_mean_size": 6.8}}}]}